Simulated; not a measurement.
{"title": "Electromigration barriers: the Ca antisite with a vacancy in Al2Ca", "crystal": {"formula": "Al2Ca", "structure": "C15", "space group": "Fd-3m (227)", "r²SCAN conventional cell's edges in Å, and its angles": [7.983, 7.983, 7.983, 90.0, 90.0, 90.0]}, "method": "Plane-wave PAW DFT in our DFT code, in a periodic cell of 96 sites, at the perfect crystal's lattice at 0 K, with no spin–orbit coupling or zero-point energy. The learned potential PET-MAD proposed the starting structures, and gives none of the values. Structures and vibrations are r²SCAN's, without spin, with 0.25 eV of Gaussian smearing and k-points about 0.23 Å⁻¹ apart. Energies are single points on an interpolated mesh that is three times as fine, extrapolated from 0.15 eV of smearing to none, each with a search for lower electronic and magnetic states at 0.39 Å⁻¹. PBEsol and RPBE take those structures, scaled to their own volumes of the crystal. The smooth cutoff's middle is 360 eV in r²SCAN and 360 eV in the others. Each energy is corrected to zero pressure, by r²SCAN's stress and bulk modulus.", "lab_check": "This method missed its lab check. The main method differed from the measured values of 12 energies of vacancies' formation and migration by 12% on average; 5 elements' activation energies of self-diffusion by 3% on average; 5 elements' diffusion coefficients at high temperatures by a factor of 6.9 on average (all too low); 7 tracers' activation energies in compounds by 27% on average (5 too high); and 4 tracers' diffusion coefficients in compounds by a factor of 110 on average (all too low). Those are in Al, Co, Cu, Mo, MoSi2, Ni2Si, Ni3Al, NiAl, TiAl and W, and we found no firm value for Ru, Rh or Ir. Only the compounds' tracers were outside our limits. Compounds were taken as exactly stoichiometric, though a slight excess of one element can move their energies by more than these misses.", "our_tests": "In r²SCAN, in five or six crystals of high symmetry, cells of over twice the size moved 24 single defects' formation energies by 2% on average (0.13 eV at most), and 10 vacancies' barriers by 2% (0.08 eV). One of those cells' 9 searches for an interstitial missed its lowest form, by 0.2 eV. Denser k-points moved such energies by under 1% on average, and prefactors by up to threefold. A second search, on another potential, repeated 20 of 20 defects' barriers, and VASP's single points differed on 13 by under 1% on average (0.04 eV at most). A search can still miss a lower form or route. ", "about": "As this defect travels it carries 2 Al atoms the other way and 1 Ca atom with it. A migration barrier is the highest saddle of the lowest route found on which the defect advances without end, over the lowest form that has the same atoms, which needn't lie on that route. How much it carries depends on its number too, so the activation energy adds its formation energy, with atoms taken from or given to the bulk. That is an effective energy at 300 °C, with the chemical potentials that the bulk's single defects set at the exact composition. Rates are from classical harmonic transition-state theory, with the forms in equilibrium with each other, and are poor for barriers under about 0.15 eV. All methods use r²SCAN's vibrations of all the free atoms, in which any mode under 1.0 THz counts as that, but for a saddle's unstable one. Diffusion is that of a walk on the listed hops. A hop with no prefactor of its own takes that of r²SCAN's limiting one, and a form with no vibrations of its own takes the entropy of r²SCAN's lowest. The walk's count of parallel paths can be threefold off. The temperatures stand for a working chip, an accelerated test and the hottest step in making its wiring, at zero pressure. The current's force isn't calculated here. Lengths are in Å, volumes in Å³, charges in e and moments in μB. Bader charges are rough, and are left out where the program found their basins unstable.", "search": {"about": "The potential tried hops of near atoms of either element into an empty site, and of two in a chain where one alone fell back. The defect had to stay within about 5 Å across, with at most three further misplaced atoms or empty sites. It sought no saddle over 7 eV. r²SCAN screened the likely hops by single points, and refined the lowest routes by climbing-image elastic bands.", "on the potential": {"forms": 21, "elastic bands": 37}, "in r²SCAN": {"single points": 11, "relaxations": 4, "elastic bands": 3}}, "effective formation energy of its lowest form, eV": {"r²SCAN": 3.04, "PBEsol": 2.63, "RPBE": 2.6, "spread": "0.43 eV, or 16% of their mean size"}, "binding energy of form 1 against its parts far apart (Al vacancy and Ca on Al's site), in eV, positive if bound": {"r²SCAN": 0.31, "PBEsol": 0.31, "RPBE": 0.27}, "supercell": [[7.9829, 7.9829, 7.9829], [-7.9829, 7.9829, 7.9829], [-7.9829, -7.9829, 7.9829]], "perfect crystal, in r²SCAN": {"Al": {"mean Bader charge": -0.64, "mean Bader volume": 24.5}, "Ca": {"mean Bader charge": 1.27, "mean Bader volume": 14.6}}, "forms, with energies over each method's lowest": [{"form": 1, "energy, eV": {"r²SCAN": 0.0, "PBEsol": 0.0, "RPBE": 0.0}, "in r²SCAN": {"parts": [{"part": "Al vacancy", "neighbours": {"Ca": "1 at 2.21, 2 at 3.30, 1 at 3.34, 2 at 3.52, 1 at 3.54", "Al": "2 at 2.76, 1 at 2.82, 2 at 3.01"}, "neighbours in the perfect cell": {"Al": "6 at 2.82", "Ca": "6 at 3.31"}, "neighbours' mean Bader charges": {"Ca": 1.22, "Al": -0.9}}, {"part": "Ca on Al's site", "neighbours": {"Al": "2 at 2.90, 2 at 3.11, 1 at 3.38", "Ca": "1 at 3.21, 2 at 3.28, 2 at 3.69"}, "Bader charge": 1.11, "Bader volume": 16.5}], "the parts' distances from each other, from an antisite's lattice site": [2.82], "other atoms far off any site, with that distance": [["Ca", 0.64]], "structure": {"elements, in order": "Al62Ca33", "positions": [[-7.0504, 8.8866, 8.7865], [-4.8951, -4.9241, 8.7865], [-3.0251, 0.9711, 5.0083], [-2.9786, 2.9831, 6.9743], [-1.0099, 0.9714, 7.0241], [-1.002, 2.952, 5.0257], [1.0394, 4.9935, 5.0257], [1.0083, 6.9701, 6.9743], [3.02, 5.0013, 7.0241], [-4.9626, -0.9665, 12.9912], [-2.9467, -2.9471, 8.979], [-2.9769, -0.963, 10.977], [-8.9481, 5.0042, 18.9609], [-0.9874, -0.9907, 8.998], [0.9902, 0.9862, 9.0306], [0.9809, 3.0105, 10.98], [-4.9703, 8.9617, 18.9628], [3.0052, 3.0013, 9.0306], [4.9822, 4.9789, 8.998], [-3.0285, -1.0146, 2.994], [-8.9957, 4.9566, 10.9779], [-1.0444, -1.0448, 0.996], [-6.9827, 0.9973, 8.9777], [-6.9804, 2.9899, 10.9728], [-4.9903, 1.0085, 10.9674], [-4.9986, 3.0022, 8.9859], [-3.0129, 4.9991, 8.9805], [-2.9927, 6.9842, 11.0121], [-1.0192, 5.0106, 10.9851], [-1.0076, 7.0044, 8.9805], [0.9892, 8.99, 8.9859], [1.0015, 10.9718, 10.9728], [2.9829, 8.9817, 10.9674], [-4.9888, 2.9912, 16.9607], [-2.9988, 1.0158, 12.9654], [-3.0049, 3.0017, 14.9564], [-1.0323, 0.9894, 14.9285], [-1.0112, 3.0036, 12.96], [0.9878, 5.0026, 12.96], [-6.9932, -0.9866, 6.9734], [-4.9809, -2.9592, 6.9455], [-5.0074, -0.9927, 4.9825], [-10.9598, 0.9839, 12.9567], [-10.9452, 2.9913, 14.9342], [-8.9693, 0.9898, 14.9625], [-8.9672, 2.9764, 12.9634], [-6.9938, 4.9751, 12.9851], [-6.9965, 6.9761, 14.9978], [-4.9978, 5.0066, 14.9564], [-5.0322, 7.0546, 12.9506], [-3.0631, 9.0236, 12.9506], [-2.9846, 10.9879, 14.9977], [-1.0151, 8.9892, 14.9564], [-0.9837, 10.9853, 12.9851], [1.015, 12.9587, 12.9634], [-6.9828, 6.9537, 6.9513], [-4.9813, 4.9778, 6.9796], [-12.9584, -1.0147, 12.9568], [-2.9888, 4.9765, 16.9557], [-10.9357, -1.0387, 10.9825], [-8.9378, -3.0366, 10.9832], [-8.968, -1.0027, 8.9728], [4.1553, 4.1381, 4.0695], [6.0046, 6.0003, 6.0089], [-0.0097, 4.0012, 7.9978], [1.982, 5.9959, 9.985], [3.9851, 7.9893, 7.9897], [-2.0132, 1.9564, 1.98], [0.0084, 0.0038, 11.968], [-5.9834, -5.9911, 5.9531], [-3.9953, -3.9999, 3.985], [-2.0089, -2.0132, 6.0089], [-0.1467, -0.1639, 4.0695], [2.0082, 1.9832, 6.2437], [-4.014, 4.0249, 11.9663], [-2.001, 5.9924, 13.9812], [-0.0335, 8.0055, 11.9663], [-5.9921, 1.9941, 5.9807], [-3.9716, 3.9677, 3.9834], [-1.997, 5.9884, 5.9997], [-7.9938, -3.9806, 7.9309], [-5.9479, -1.9783, 9.9629], [-3.9979, 0.0063, 7.9897], [-2.0045, 2.0094, 9.985], [-7.9774, 3.9854, 15.9744], [-5.9718, 5.9784, 17.9668], [-3.9791, 7.9705, 15.9763], [-9.9699, 1.9803, 9.9839], [-7.9769, 3.9859, 7.9915], [-6.0151, 6.0045, 9.9786], [-3.9853, 7.9768, 7.9514], [-2.0132, 10.0065, 9.9786], [-7.9592, -0.0199, 11.9664], [-5.9856, 2.0006, 13.9637], [1.4366, 2.5549, 3.1326]]}}}, {"form": 2, "energy, eV": {"r²SCAN": 0.22, "PBEsol": 0.23, "RPBE": 0.19}, "in r²SCAN": {"parts": ["Al vacancy", "Ca on Al's site"], "the parts' distances from each other, from an antisite's lattice site": [4.89]}}, {"form": 3, "energy, eV": {"r²SCAN": 0.34, "PBEsol": 0.34, "RPBE": 0.3}, "in r²SCAN": {"parts": ["Al vacancy", "Ca on Al's site"], "the parts' distances from each other, from an antisite's lattice site": [5.64]}}], "hops, with energies likewise": [{"hop": 1, "from form": 2, "to form": 1, "moves": ["Al goes 2.69 Å along about ⟨10-1⟩, from Al's site to Al's site"], "saddle, eV": {"r²SCAN": 0.6, "PBEsol": 0.6, "RPBE": 0.53}, "note": "To within 0.15 Å, its saddle is also that of hop 2, and they share its rate in the diffusion."}, {"hop": 2, "from form": 1, "to form": 2, "moves": ["Al goes 2.79 Å along about ⟨10-1⟩, from Al's site to Al's site", "Ca goes 2.18 Å along about ⟨1-10⟩, from Al's site to Al's site"], "saddle, eV": {"r²SCAN": 0.6, "PBEsol": 0.6, "RPBE": 0.53}, "note": "To within 0.15 Å, its saddle is also that of hop 1, and they share its rate in the diffusion."}, {"hop": 3, "from form": 2, "to form": 3, "moves": ["Al goes 2.88 Å along about ⟨110⟩, from Al's site to Al's site"], "saddle, eV": {"r²SCAN": 1.13, "PBEsol": 1.06, "RPBE": 0.98}, "r²SCAN Vineyard prefactor from form 1, THz": 2.1}], "directions": {"in any direction": {"the hops in one period of r²SCAN's route, each in some orientation and sense": [3, 3, 1, 1, 3, 3, 1, 2, 3, 3, 1, 2, 3, 3, 1, 2], "limiting hop": {"r²SCAN": 3, "PBEsol": 3, "RPBE": 3}, "migration barrier, eV": {"r²SCAN": 1.13, "PBEsol": 1.06, "RPBE": 0.98, "spread": "0.16 eV, or 15% of their mean size"}, "activation energy, with its formation, eV": {"r²SCAN": 4.17, "PBEsol": 3.69, "RPBE": 3.58, "spread": "0.59 eV, or 16% of their mean size"}, "r²SCAN migration volume": 8.3, "rates": {"r²SCAN unstable mode, i THz": 3.8, "r²SCAN Vineyard prefactor from form 1, in the fixed cell, THz": 2.1, "prefactor with thermal expansion, as used, THz": 13.0, "log10 of the passages over one such saddle each way, per second, over the number of defects in the lowest form": {"100 °C": {"r²SCAN": -2.2, "PBEsol": -1.2, "RPBE": -0.1, "spread": 2.1}, "300 °C": {"r²SCAN": 3.2, "PBEsol": 3.8, "RPBE": 4.5, "spread": 1.3}, "400 °C": {"r²SCAN": 4.6, "PBEsol": 5.2, "RPBE": 5.8, "spread": 1.2}}}, "log10 of the defect's own diffusion coefficient at 300 °C, in cm²/s": {"r²SCAN": -13.0, "PBEsol": -12.4, "RPBE": -11.6}, "limiting saddle, in r²SCAN": {"moving atoms": [{"element": "Al", "off the straight line": 0.1, "neighbours": {"Al": "2 at 2.60", "Ca": "1 at 3.04, 1 at 3.06, 1 at 3.09"}}], "structure": {"elements, in order": "Al62Ca33", "positions": [[0.9319, 3.0783, 3.1184], [-4.8993, 8.9837, 11.07], [-4.9105, -4.889, 9.0014], [-1.9767, 2.0039, 4.9564], [-3.0151, 3.0086, 7.115], [-0.9747, 0.9609, 7.1139], [1.0235, 5.0248, 4.955], [0.9863, 6.9751, 6.9846], [2.9797, 4.9763, 6.9947], [-5.0089, -1.0054, 12.9628], [-2.9905, -2.9951, 8.9847], [-2.9903, -0.9951, 10.9768], [-8.9844, 4.9789, 18.9595], [-0.9943, -1.0017, 8.998], [1.0032, 1.002, 8.9927], [1.0058, 2.998, 10.9701], [-4.9745, 8.9952, 18.9552], [2.9882, 2.9839, 8.975], [4.9834, 4.9953, 8.9866], [-3.0166, -0.9753, 3.0149], [-8.9856, 4.9654, 11.0039], [-1.0842, -1.0911, 0.9748], [-6.9889, 1.0028, 8.979], [-6.9877, 2.9717, 10.9898], [-4.9997, 0.9962, 10.9786], [-4.9889, 2.9723, 8.9917], [-2.975, 4.9868, 8.9856], [-2.9601, 6.9633, 10.9862], [-0.9931, 4.9928, 10.9754], [-0.9872, 6.9796, 8.9757], [1.002, 8.9735, 8.9885], [0.9938, 10.9735, 10.9715], [3.0014, 8.9766, 10.9713], [-5.008, 3.0033, 16.9517], [-3.0073, 0.981, 12.9732], [-3.0193, 3.0244, 14.9385], [-1.086, 0.9795, 14.8639], [-0.9847, 3.0376, 12.9566], [1.0112, 5.0134, 12.9551], [-6.9746, -0.9674, 6.9752], [-4.9689, -2.9529, 6.9573], [-5.0116, -1.011, 4.9398], [-10.9688, 0.9991, 12.97], [-10.9506, 3.0029, 14.9466], [-8.969, 0.9927, 14.965], [-8.9757, 2.986, 12.9816], [-6.9778, 4.964, 12.9822], [-6.9695, 6.955, 14.9935], [-4.9945, 4.9863, 14.9692], [-4.9723, 6.9493, 12.9974], [-2.9925, 8.9842, 12.9801], [-2.9975, 10.9665, 14.98], [-0.9881, 8.9895, 14.978], [-0.993, 10.9694, 12.9778], [0.9859, 12.9715, 12.9714], [-7.0075, 6.8982, 6.8987], [-4.9779, 4.9847, 6.989], [-12.9502, -0.9914, 12.9539], [-3.0103, 5.0054, 16.9473], [-10.9824, -0.9876, 10.9709], [-9.0116, -2.9635, 10.9549], [-8.9866, -0.9835, 8.9792], [3.9924, 4.0013, 4.0191], [5.9535, 5.9512, 5.9577], [0.0112, 3.989, 7.996], [1.9838, 5.9772, 9.9536], [3.9747, 7.9775, 7.9907], [-2.0958, 2.0261, 1.9154], [0.0054, 0.0084, 11.9715], [-5.948, -5.9448, 5.9004], [-3.9743, -3.9678, 3.9909], [-1.9847, -1.9764, 5.9906], [0.0375, -0.1135, 4.0502], [1.9681, 1.9735, 5.9941], [-3.983, 3.9827, 11.9798], [-1.9918, 6.0, 13.9627], [0.0195, 8.0, 11.9741], [-5.964, 2.0085, 5.9844], [-4.0551, 4.0554, 3.952], [-2.0027, 5.9459, 5.9692], [-8.0093, -3.8855, 7.9564], [-5.9835, -1.9751, 9.953], [-3.9986, -0.0029, 8.0064], [-1.9895, 1.9912, 10.0108], [-7.9837, 3.983, 15.9673], [-6.0002, 5.9995, 17.9558], [-3.9934, 7.9876, 15.9675], [-9.9767, 1.9968, 9.9817], [-7.9819, 3.9789, 7.9863], [-5.9465, 5.8887, 10.0037], [-3.8999, 7.9545, 7.9494], [-1.9889, 9.9736, 9.9799], [-7.9928, -0.006, 11.9741], [-5.9936, 1.9849, 13.9726], [0.9929, 1.0165, 1.0054]]}}}}, "for reference, copper's vacancy, calculated alike": {"migration barrier, eV": {"r²SCAN": 0.81, "PBEsol": 0.82, "RPBE": 0.69}, "activation energy, with its formation, eV": {"r²SCAN": 1.96, "PBEsol": 2.07, "RPBE": 1.68}}, "run_times": ["r²SCAN relaxation of the crystal, and its stresses in each functional, in our DFT code (6 atoms): 47 s on 16 vCPUs (AMD EPYC).", "r²SCAN relaxation in our DFT code (96 atoms): 10 s on 16 vCPUs (AMD EPYC).", "r²SCAN single point, with a search for lower electronic states, in our DFT code, 7 runs (95 to 96 atoms): 12 to 16 s each on one H200.", "PBEsol single point, with a search for lower electronic states, in our DFT code, 7 runs (95 to 96 atoms): 9 to 13 s each on one H200.", "RPBE single point, with a search for lower electronic states, in our DFT code, 7 runs (95 to 96 atoms): 10 to 12 s each on one H200.", "r²SCAN vibrations in our DFT code, 4 runs (95 to 96 atoms): 8 to 310 s each on one H200.", "search for forms and paths on a learned potential (95 atoms): 356 s on 16 vCPUs (AMD EPYC).", "r²SCAN single points on proposed structures in our DFT code, 2 runs (95 atoms): 10 s each on one H200.", "r²SCAN relaxation in our DFT code, 4 runs (95 atoms): 7 to 9 s each on one H200.", "r²SCAN climbing-image elastic band in our DFT code, 3 runs (95 atoms): 13 to 16 s each on one H200."]}